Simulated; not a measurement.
{"property": "segregation of a dopant, solute or vacancy to a planar fault", "host": "Al3Sc", "host_structure": "L1₂", "fault": "superlattice intrinsic stacking fault on (1 1 1), with a shift of 1/3[-1 -1 2]", "guest": "Ti on a site of Sc", "series": ["Guests on sites of Sc at the superlattice intrinsic stacking fault on (1 1 1), with a shift of 1/3[-1 -1 2] in L1₂ Al3Sc"], "definition": "A segregation energy is that of the cell with the guest at a site, less that with it at the reference, 10.6 Å from the fault's middle. A negative one means that the fault binds the guest.", "method": "r²SCAN, with plane waves and PAW, in a fixed periodic cell of 120 sites, in which the faults lie 24 Å apart and the guest 10.0 Å from its images. The learned potential PET-MAD, which knows no charge, relaxed 15 starts, with the guest or its neighbours pushed off each site. r²SCAN relaxed every atom, from each ideal site, keeping each start's symmetry. The plane waves faded out smoothly about a cutoff of 360 eV, with Gaussian smearing of 0.2 eV, and energies are taken to zero width. It was relaxed on 3×3×1 k-points, and its energy is on 7×7×2. The DFT code's search for lower electronic states ran on each final structure, on the coarser mesh, and included magnetic ones. PBEsol and RPBE repeated the main sites as single points on r²SCAN's structures, at 330 and 330 eV. The structures were scaled by 0.996 for PBEsol and 1.013 for RPBE, which brings the pure host to that functional's own volume. There is no spin–orbit coupling, and no vibration or temperature. Neighbours are listed out to 3.53 Å, or to 1.22 times the nearest one's distance if that is more.", "known_errors": "These segregation energies haven't been checked against measurements. Wider or longer cells, or denser k-meshes, moved the energies of ten substitutional solutes in nonmagnetic elemental metals by 0.005 eV (5%) on average, and at most by 0.02. Larger cells weren't tried in compounds. A search with three times the starts and no symmetry changed one of 13 cases drawn at random, none of them an interstitial, by over 0.01 eV. That was Ni in TiN, by 0.06, which can leave its site in several directions. A metal's expansion is an estimate, corrected by the finer mesh's stress and a guessed stiffness, and can differ by 0.05 Å from its relaxed structure's.", "doubts": ["Some of these results are doubtful; see the notes after them."], "segregation_energy_on_the_site_nearest_the_fault's_middle_eV": {"r2SCAN": 0.056, "PBEsol": 0.037, "RPBE": 0.039}, "agreement": "The methods agree on the sign. They span 0.019, or 43% of their mean size.", "lowest_site_near_the_fault": {"height_ang": 3.5, "segregation_energy_eV": {"r2SCAN": -0.006, "PBEsol": -0.011, "RPBE": -0.008}}, "sites": [{"height_ang": 1.14, "segregation_energy_eV": {"r2SCAN": 0.056, "PBEsol": 0.037, "RPBE": 0.039}, "r2SCAN": {"without_the_guest": {"neighbours_ang": "9 Al at 2.891, 3 Al at 2.910", "bader_charge_e": 1.28}, "neighbours_ang": "3 Al at 2.820, 6 Al at 2.852, 3 Al at 2.892", "move_off_the_site_ang": 0.05, "bader_charge_e": 0.96, "segregation_on_the_coarser_mesh_eV": 0.061}}, {"height_ang": 3.5, "segregation_energy_eV": {"r2SCAN": -0.006, "PBEsol": -0.011, "RPBE": -0.008}, "r2SCAN": {"without_the_guest": {"neighbours_ang": "9 Al at 2.891, 3 Al at 2.919", "bader_charge_e": 1.26}, "neighbours_ang": "3 Al at 2.815, 6 Al at 2.852, 3 Al at 2.902", "move_off_the_site_ang": 0.06, "bader_charge_e": 0.92, "segregation_on_the_coarser_mesh_eV": -0.007}}, {"height_ang": 5.85, "segregation_energy_eV": {"r2SCAN": 0.023}, "r2SCAN": {"without_the_guest": {"neighbours_ang": "3 Al at 2.881, 6 Al at 2.890, 3 Al at 2.902", "bader_charge_e": 1.26}, "neighbours_ang": "3 Al at 2.836, 8 Al at 2.857, 1 Al at 2.862", "move_off_the_site_ang": 0.0, "bader_charge_e": 0.94, "segregation_on_the_coarser_mesh_eV": 0.02}}, {"height_ang": 8.22, "segregation_energy_eV": {"r2SCAN": -0.015}, "r2SCAN": {"without_the_guest": {"neighbours_ang": "12 Al at 2.891", "bader_charge_e": 1.26}, "neighbours_ang": "6 Al at 2.848, 6 Al at 2.856", "move_off_the_site_ang": 0.0, "bader_charge_e": 0.94, "segregation_on_the_coarser_mesh_eV": -0.015}}, {"height_ang": 10.58, "role": "the reference", "stands_at_eV": 0.0, "r2SCAN": {"without_the_guest": {"neighbours_ang": "12 Al at 2.891", "bader_charge_e": 1.26}, "neighbours_ang": "6 Al at 2.850, 6 Al at 2.857", "move_off_the_site_ang": 0.0, "bader_charge_e": 0.94}}], "change_in_the_fault's_energy_for_each_percent_of_those_sites_mJ_per_m2": {"about": "It's an estimate for dilute guests spread at random, with no segregation. One part sums the energies on the 6 atomic planes of Sc nearest the fault, and is uncertain by about 0.5, from the reference alone. The other is from the fault's own stress, as each per cent changes the lattice by −0.034%, taken as alike along all axes.", "r2SCAN": 2.1, "its_parts": {"from_the_sites": 0.8, "from_the_lattice": 1.3}}, "relaxation_volume_at_the_reference_from_the_cell's_pressure_r2SCAN_ang3": -7.0, "clean_fault_r2SCAN": {"energy_mJ_per_m2": 224, "expansion_along_the_normal_ang": -0.08, "volume_for_each_site_ang3": 17.03}, "perfect_crystal_r2SCAN": {"space_group": "Pm-3m (221)", "unstrained_cell_to_which_the_indices_refer": {"a_ang": 4.087, "b_ang": 4.087, "c_ang": 4.087, "alpha": 90.0, "beta": 90.0, "gamma": 90.0}, "bulk_modulus_at_fixed_shape_and_sites_GPa": 94}, "structures_r2SCAN": {"about": "The atoms are those nearest the guest, in Å from it, with z along the fault's normal.", "cell_ang": [[8.669, -5.005, 0.0], [0.0, 10.01, 0.0], [-2.89, -1.668, 23.551]], "at_a_height_of_1.14_ang": ["Ti 0.000 0.000 0.000", "Al -1.422 -0.821 2.292", "Al 1.421 -0.822 2.294", "Al -0.001 1.641 2.294", "Al -1.487 -2.433 -0.024", "Al -2.850 -0.071 -0.024", "Al 1.487 -2.433 -0.025", "Al -1.364 2.504 -0.025", "Al 2.852 -0.070 -0.024", "Al 1.365 2.505 -0.024", "Al -1.467 -0.847 -2.343", "Al 1.468 -0.847 -2.344", "Al 0.000 1.695 -2.344", "Sc 2.895 1.672 2.309", "Sc -0.002 -3.346 2.308", "Sc -2.899 1.671 2.308", "Sc 0.001 -3.356 -2.347", "Sc -2.906 1.679 -2.347", "Sc 2.908 1.679 -2.347", "Sc 0.003 0.002 -4.737", "Al 4.247 -2.451 -0.026", "Al 0.001 4.904 -0.026", "Al -4.248 -2.452 -0.028", "Al -1.366 4.107 -2.365", "Al 2.874 -3.236 -2.365", "Al 4.242 -0.870 -2.364", "Al 1.368 4.109 -2.364", "Al -1.439 0.831 4.660", "Al 0.000 -1.662 4.660", "Al 1.439 0.831 4.661"], "at_the_reference": ["Ti 0.000 0.000 0.000", "Al 1.428 0.825 -2.321", "Al 1.426 -0.826 2.324", "Al -0.002 1.648 2.324", "Al -1.432 -0.827 2.322", "Al 0.000 -1.652 -2.324", "Al -1.431 0.825 -2.324", "Al 2.856 0.000 0.000", "Al 1.427 -2.474 0.001", "Al 1.428 2.474 0.000", "Al -1.429 2.473 0.001", "Al -1.429 -2.475 -0.001", "Al -2.858 0.000 -0.001", "Sc 2.895 -1.672 -2.355", "Sc 0.000 3.343 -2.355", "Sc 2.893 1.670 2.359", "Sc -2.897 -1.672 -2.355", "Sc -0.003 -3.345 2.358", "Sc -2.898 1.670 2.358", "Al 1.439 0.831 4.709", "Al -1.444 -0.834 -4.706", "Al 4.325 0.837 -2.349", "Al 2.888 3.327 -2.349", "Al 1.438 -4.165 -2.349", "Al -2.888 3.328 -2.349", "Al 2.885 -3.332 2.349", "Al 1.441 -0.833 -4.708", "Al -1.443 4.165 2.349", "Al -0.001 1.665 -4.708", "Al -0.003 -1.665 4.710"]}, "notes_on_the_results": {"doubts": ["The two farthest sites differ by 0.015 eV, or 27% of the largest energy near the fault, so the reference is that uncertain."]}, "run_times": ["r²SCAN relaxation of the perfect crystal, in the DFT code (4 atoms): 14 s on 8 vCPUs (AMD EPYC).", "a search of a boundary's structures on the learned potential PET-MAD (40 atoms): 38 s on 16 vCPUs (Intel Xeon).", "r²SCAN relaxation of a fault, with single points of it and of the perfect crystal, in the DFT code (40 atoms): 290 s on 16 vCPUs (AMD EPYC).", "a search of a guest's sites and forms on the learned potential PET-MAD (120 atoms): 44 s on 16 vCPUs (AMD EPYC).", "r²SCAN runs of the wide cell without a guest, in the DFT code, 2 runs (120 atoms): 111 to 127 s each on 16 vCPUs (AMD EPYC, Intel Xeon).", "r²SCAN relaxation and single point of a guest at one site, in the DFT code, 5 runs (120 atoms): 249 to 1,058 s each on 16 vCPUs (AMD EPYC, Intel Xeon).", "PBEsol search for the perfect crystal's volume, in the DFT code (4 atoms): 5 s on 8 vCPUs (AMD EPYC).", "PBEsol single points on r²SCAN's structures, in the DFT code, 3 runs (120 atoms): 116 to 224 s each on 16 vCPUs (AMD EPYC, Intel Xeon 6975P-C).", "RPBE search for the perfect crystal's volume, in the DFT code (4 atoms): 6 s on 8 vCPUs (AMD EPYC).", "RPBE single points on r²SCAN's structures, in the DFT code, 3 runs (120 atoms): 155 to 1,087 s each on 16 vCPUs (AMD EPYC, Intel Xeon, Intel Xeon 6975P-C)."]}